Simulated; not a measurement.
{"formula": "CaLaO(BO3)", "space_group": "Pnma", "property": "effective masses", "method": {"name": "r²SCAN without spin–orbit coupling or phonons, as the bare bands' conductivity masses, averaged over each edge's carriers at 300 K", "program": "The DFT code and BoltzTraP2 26.3.1", "known_error": "In our tests against HSE06 with spin–orbit coupling, r²SCAN's mean masses were 8% off for the electrons of 12 semiconductors and 13% off for the holes of nine, which were mostly too light."}, "notes": ["A carrier's mass is the harmonic mean over directions.", "The distance to the next band is the least at one k-point, among the states within 0.1 eV of the edge.", "The remaining notes are on the crystal's structure and ground state.", "The gap in r²SCAN is typically 20 to 30% too narrow, by our tests."], "structure": {"cell": {"a": 10.615, "b": 3.788, "c": 10.026}, "sites": [["Ca", "4c", 0.0764, 0.25, 0.1904], ["La", "4c", 0.1293, 0.25, 0.5802], ["B", "4c", 0.1875, 0.25, 0.872], ["O", "4c", 0.0621, 0.25, 0.8327], ["O", "4c", 0.2179, 0.25, 0.0065], ["O", "4c", 0.2813, 0.25, 0.7746], ["O", "4c", 0.4938, 0.25, 0.1072]], "relaxed_in": "r²SCAN", "starting_structure": "a guess, made by putting other elements into another crystal's structure, and relaxing or resizing it with learned potentials"}, "values": {"electron_mass_mₑ": 0.65, "electron_masses_by_direction_mₑ": {"along b": 0.45, "along c": 0.76, "along a": 0.91}, "electron_density_of_states_mass_mₑ": 0.66, "effective_density_of_conduction_states_at_300_K_per_cm3": 1.3e+19, "conduction_bottom_at": "Γ", "distance_to_the_next_conduction_band_eV": 0.31, "hole_mass_mₑ": 1.9, "hole_masses_by_direction_mₑ": {"along c": 1.1, "along a": 2.1, "along b": 5.2}, "hole_density_of_states_mass_mₑ": 2.1, "effective_density_of_valence_states_at_300_K_per_cm3": 7.7e+19, "valence_top_at": "Γ", "distance_to_the_next_valence_band_eV": 0.12}, "ground_state": {"method": "r²SCAN", "program": "dft", "energy_above_hull_meV_per_atom": 29, "magnetic_order": "none"}, "run_times": {"this_property": ["r²SCAN single point with band energies, 6 runs (28 atoms, 24 k-points): from 13 s (bands at 32 k-points) to 40 s (bands at 320 k-points) on 16 vCPUs (AMD EPYC), summing to 2.7 min.", "BoltzTraP2, band interpolation and Boltzmann transport (28 atoms, 10 bands, 469 irreducible k-points): 13 s on 4 vCPUs (AMD EPYC).", "Together these used 44 vCPU-minutes."]}}